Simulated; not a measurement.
{"title": "Diffusion of Sn through MoSi₂, as an interstitial", "series": ["Guests in MoSi₂, between the sites", "Sn in silicides, between the sites"], "method": "Plane-wave PAW DFT in our DFT code, in a neutral periodic cell of the ideal crystal, of fixed size, at 0 K, with no zero-point energy or spin–orbit coupling. The learned potential PET-OMat-S 1.0 proposed starting structures, and gives none of the values. r²SCAN relaxed them with quicker settings: a 2×2×2 k-mesh, a smearing of 0.2 eV, coarser grids, larger cores for a host's late metals, and plane waves that fade out around 390 eV. r²SCAN's energies are single points at those structures, on a 5×5×5 mesh (interpolated from a coarser one) with that cutoff at 450 eV and a search for lower electronic and magnetic states, and are extrapolated from a smearing of 0.1 eV to none. PBEsol, RPBE and optB86b-vdW gave single points on the coarse mesh, with spin only where r²SCAN has moments and with those structures stretched to each one's own lattice, and take r²SCAN's correction for the mesh.", "search": "Since a low form had been set aside, a wider search let a displaced atom go about 6.2 Å from the guest, in place of 4.7. That one isn't kept. In the one that is, the potential found 11 forms and tried 78 paths between them. Over all the searches, r²SCAN made 44 relaxations, screened the saddles that could matter by single points, and made 33 climbing-image elastic bands, from bent starts. No saddle's vibrations were calculated. The search lets the guest push out a host atom that stays near, but adds no other defect to the ideal crystal. This is diffusion through the perfect lattice, while in a real film grain boundaries are often much faster.", "definitions": "The migration barrier is the highest saddle of the lowest path found on which the guest can travel without end, over the defect's lowest form. The highest saddle over the guest's own element is the solution energy plus the barrier. The guest comes from white (β) Sn. A relaxation volume is by how much the defect would swell the crystal at a fixed shape (which the bulk modulus also assumes), and directions are on the conventional cell's three axes.", "known_errors": "Interstitials' barriers in compounds haven't been checked against measurements. In tests, a final mesh 1.6 times as dense moved 9 barriers by 0.01 eV on average (0.4% of their size, and 0.03 eV at most), and 21 vacancies' formation energies by 0.03 eV on average (1.4% of their size, and 0.13 eV at most). Cells of twice the size moved 14 barriers by 0.09 eV on average (3.0% of their size, and 0.39 eV at most), and 12 vacancies' formation energies by 0.07 eV on average (2.3% of their size, and 0.29 eV at most). VASP in our DFT code's place moved 7 barriers by 0.01 eV on average (0.3% of their size, and 0.02 eV at most), and 4 vacancies' formation energies by 0.01 eV on average (0.3% of their size, and 0.02 eV at most). The search can miss a lower path or form. Of 53 routes that a test searched again, twice as hard and with other potentials, 4 ended with a saddle or a resting form over 0.1 eV lower, and 2 with one that much higher, by up to 23% of the barrier. ", "host": {"name": "MoSi₂", "structure": "tetragonal MoSi₂ type", "space_group": "I4/mmm (139)", "r²SCAN lattice constants, Å": [3.202, 3.202, 7.819], "r²SCAN bulk modulus, GPa": 219, "supercell": "192 sites, at least 15.01 Å from their images", "formation energy, eV per atom": {"r²SCAN": -0.47, "PBEsol": -0.6, "RPBE": -0.46, "optB86b-vdW": -0.46}, "r²SCAN mean Bader charges, e": {"Mo": 0.15, "Si": -0.08}, "r²SCAN chemical potentials, in eV from the pure elements'": {"Mo-rich": {"Mo": 0.0, "Si": -0.71}, "Si-rich": {"Mo": -1.41, "Si": 0.0}}}, "values": {"migration barrier, eV": {"r²SCAN": 2.77, "PBEsol": 2.66, "RPBE": 2.58, "optB86b-vdW": 2.54}, "solution energy, eV": {"r²SCAN": 7.1, "PBEsol": 7.0, "RPBE": 6.85, "optB86b-vdW": 6.76}, "highest saddle over the guest's own element, eV": {"r²SCAN": 9.87, "PBEsol": 9.66, "RPBE": 9.43, "optB86b-vdW": 9.31}, "directions": "That barrier is for travel within the (0 0 1) plane or any equivalent.", "migration barrier in all three dimensions (an upper bound), eV": {"r²SCAN": 4.02, "PBEsol": 4.09, "RPBE": 3.77, "optB86b-vdW": 3.76}, "agreement": "r²SCAN, PBEsol, RPBE and optB86b-vdW put the migration barrier from 2.54 to 2.77 eV, a spread of 8% of r²SCAN's value."}, "rates": {"about": "Each is log₁₀ of a rate in s⁻¹, as ν exp(−E/kT) with that functional's energy. ν is 4.8 THz, the frequency in a sine-shaped well of the limiting hop's r²SCAN height, length and mass. That leaves out the entropy and the number of equivalent hops, which can add two or more decades, and an error of 0.1 eV is 0.75 decades at 400 °C.", "one interstitial's passages over the highest saddle": {"100 °C": {"r²SCAN": -24.7, "PBEsol": -23.3, "RPBE": -22.1, "optB86b-vdW": -21.7}, "400 °C": {"r²SCAN": -8.0, "PBEsol": -7.3, "RPBE": -6.6, "optB86b-vdW": -6.4}, "800 °C": {"r²SCAN": -0.3, "PBEsol": 0.2, "RPBE": 0.6, "optB86b-vdW": 0.7}}}, "the lowest form, in r²SCAN": {"form": "The guest is on a site of Si, 0.01 Å from its centre. An atom of Si (3.5 Å from the guest) lies off the sites, 2.2 Å from an atom of Si.", "guest's nearest atoms' distances, Å": {"Mo": [2.69, 2.71, 2.71, 2.72, 2.72], "Si": [2.71, 2.71, 2.72, 2.72, 2.74, 3.21, 3.21, 3.21, 3.24]}, "guest's moment, μB": 0.0, "relaxation volume, Å³": 28.0, "atoms around the guest (x y z from it, Å)": "Mo 0.01 0.00 2.69; Si -1.65 -1.66 1.38; Si -1.65 1.66 1.38; Mo -1.66 1.68 -1.34; Mo -1.66 -1.68 -1.34; Mo 1.69 1.68 -1.31; Mo 1.69 -1.68 -1.31; Si 1.67 1.66 1.38; Si 1.67 -1.66 1.38; Si 0.64 0.00 -2.66; Si 0.01 3.21 0.01; Si 0.01 -3.21 0.00; Si -3.21 0.00 0.01; Si 3.24 0.00 0.02"}, "the highest saddle, in r²SCAN": {"on a hop in which": "the guest moves 1.37 Å and an atom of Si moves 1.24 Å", "guest's nearest atoms' distances, Å": {"Si": [2.39, 2.39, 2.4, 2.42], "Mo": [2.64, 2.64, 2.64, 2.7]}, "guest's Bader charge, e": -0.53, "guest's Bader volume, Å³": 17.3, "guest's moment, μB": 0.0, "relaxation volume, Å³": 34.0, "atoms around the guest (x y z from it, Å)": "Si -2.31 -0.08 0.62; Si 2.31 -0.08 0.61; Si 0.00 -2.34 -0.56; Si 0.00 2.37 -0.45; Mo 1.74 -0.08 -1.98; Mo -1.74 -0.08 -1.98; Mo 0.00 1.66 2.06; Mo 0.00 -1.78 2.03; Si 0.00 1.51 -3.15"}, "path": {"about": "Energies here are r²SCAN's with the quicker settings, over form A, which is the lowest with the final ones. These hops can be repeated without end, and each round advances the guest by 2.26 Å along [1 1 0] on average.", "forms": {"A": {"energy, eV": 0.0, "form": "The guest is on a site of Si, 0.01 Å from its centre. An atom of Si (3.5 Å from the guest) lies off the sites, 2.2 Å from an atom of Si."}, "B": {"energy, eV": 1.49, "form": "The guest is on a site of Si, 0.39 Å from its centre. An atom of Si (2.3 Å from the guest) lies off the sites, 2.15 Å from an atom of Si."}, "C": {"energy, eV": 2.74, "form": "The guest lies off the sites, 1.73 Å from the nearest. Empty or shared sites: Si (1.7 Å from the guest), Si (1.7 Å from the guest), Si (1.7 Å from the guest), Si (1.7 Å from the guest). An atom of Si (2.4 Å from the guest) lies off the sites, 2.36 Å from an atom of Si. An atom of Si (2.4 Å from the guest) lies off the sites, 2.36 Å from an atom of Si. An atom of Si (2.4 Å from the guest) lies off the sites, 2.35 Å from an atom of Si. An atom of Si (2.4 Å from the guest) lies off the sites, 2.36 Å from an atom of Si."}, "D": {"energy, eV": 0.34, "form": "The guest is on a site of Si, 0.05 Å from its centre. An atom of Si (3.7 Å from the guest) lies off the sites, 2.18 Å from an atom of Si."}}, "hops": [{"from": "B", "to": "C", "in which": "the guest moves 1.37 Å and an atom of Si moves 1.24 Å", "top, eV": 2.74}, {"from": "C", "to": "B", "in which": "the guest moves 1.37 Å and an atom of Si moves 1.24 Å", "top, eV": 2.74}, {"from": "B", "to": "D", "in which": "an atom of Si moves 1.49 Å and an atom of Si moves 1.35 Å", "top, eV": 1.6}, {"from": "D", "to": "D", "in which": "an atom of Si moves 1.82 Å and an atom of Si moves 1.82 Å", "top, eV": 2.08}, {"from": "D", "to": "B", "in which": "an atom of Si moves 1.49 Å and an atom of Si moves 1.35 Å", "top, eV": 1.6}]}, "run_times": ["r²SCAN relaxation of the perfect supercell, in our DFT code (192 atoms): 129 s on 16 vCPUs (AMD EPYC).", "r²SCAN single points at the full cutoff, on the fine mesh with a search for lower electronic states, and on the coarse mesh, in our DFT code, 3 runs (192 to 193 atoms): 718 to 3,065 s each on 32 vCPUs (AMD EPYC, Intel Xeon).", "single points in PBEsol, RPBE, optB86b-vdW, in our DFT code (192 atoms): 216 s on 8 vCPUs (AMD EPYC).", "relaxations of a reference crystal or molecule in each functional, in our DFT code, 8 runs (1 to 8 atoms): 5 to 59 s each on 8 vCPUs (AMD EPYC).", "a search for forms and paths with the learned potential PET-OMat-S 1.0, which only proposes structures, 2 runs (193 atoms): 1,366 to 3,402 s each on 8 vCPUs (AMD EPYC, Intel Xeon).", "a stretch of the search for the lowest path, which is many r²SCAN relaxations and elastic bands, in our DFT code, 9 runs (193 atoms): 2,613 to 5,621 s each on 16 vCPUs (AMD EPYC, Intel Xeon).", "a stretch of the search for the lowest path, which is many r²SCAN relaxations and elastic bands, in our DFT code (193 atoms): 551 s on one H100.", "r²SCAN single points at the full cutoff, on the fine mesh with a search for lower electronic states, and on the coarse mesh, in our DFT code (193 atoms): 62 s on one H100.", "single points in PBEsol, RPBE, optB86b-vdW, in our DFT code (193 atoms): 31 s on one H100."]}